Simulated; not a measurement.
{"film": "amorphous In–Ga–Zn oxide (In:Ga:Zn = 2:3:1)", "defect": "one H in an oxygen vacancy", "series": "Single H atoms in oxygen vacancies in amorphous In–Ga–Zn oxide (In:Ga:Zn = 2:3:1), from site to site", "method": "Plane-wave PAW DFT in our DFT code, at the one k-point (¼, ¼, ¼) and at the film's own fixed lattice. r²SCAN found the structures, with the middle of a smooth cutoff at 330 eV in the searches and then at 540 eV. HSE06, DD-PBE0 and HISS are single points at those structures, at 510 eV. DD-PBE0 has 1/ε∞ = 0.282 of exact exchange, by the film's calculated ε∞, and HISS is a double range-separated hybrid. An even number of electrons was relaxed without spin, and then tested for a lower magnetic state in r²SCAN, but in the hybrids only at saddles with a narrow gap. \"HSE06, relaxed\" is no single point, but has each structure converged again in HSE06. At each charge DFT relaxed starting structures about the site, and for a full shell that stayed there a learned potential proposed more. The lowest form at the site was taken, which needn't be the lowest in the cell. Where hops were searched, it then settled, step by step, into any lower minimum that it reaches with its electrons kept, either over less than 0.2 eV or, if that minimum is no hop away, by a way no higher than its lowest hop. Values are for the settled form unless they say otherwise. Only forms with the H on metal were searched, and a hydroxyl beside trapped electrons may lie lower. Further electrons count as the defect's if a metal within 4.2 Å of the H has a good share of them, so their trap may be a new bond beside it. Some starts at −1 moved metals or an O by 1 to 3 Å to make room for one, and how fast such a form arises is unknown. The learned potential followed up only the first round of those starts, and only where that gave a new or lower form. A hop moves an O or H by over 1.5 Å to another site, or changes what an H is bonded to. It keeps any trapped electrons at every minimum and saddle on its way, and in r²SCAN has a barrier back of at least 0.15 eV. Its barrier is r²SCAN's highest saddle over the start, with no zero-point energy or correction for images. Where it has several, those within 0.1 eV of that one were tested too, and some lower ones, as where its prefactor is large. Its rate adds the waiting time over any of them that lengthens the wait by a quarter or more in some method. An untested one may still be the slowest. A rate is along that one way, and counts no time in any minimum but the start. A hop's end may fall further. A single hop may be undone, so these aren't the activation energies of diffusion. Climbing-image nudged elastic bands (NEBs) ran towards the likeliest neighbouring minima. A saddle was sought at each hump, and any that converged was relaxed down both sides, until saddles, or NEBs with no hump, joined the two ends, or a few rounds had run. The lowest hops found are given, with each sort of end in turn. Rates are from harmonic transition-state theory with quantum modes and no thermal expansion, times Skodje and Truhlar's tunnelling factor for a parabolic barrier. A prefactor is one saddle's rate divided by exp(−barrier/kT), so it includes the zero-point energy, which the barrier leaves out. Every method's rate has r²SCAN's prefactor, in which any other mode within 15 cm⁻¹ of zero counts as 15. The modes are the whole cell's, at the lower cutoff. Structures and charges are r²SCAN's. In, Ga and Zn count as bonded to O within 2.65, 2.35 and 2.5 Å, and to H within 2.45, 2.2 and 2.25. A bond to O is broken or made if it passes that by 0.15 Å on both sides. Coordinates are in Å from the O, the vacant site, the H or the middle of two H.", "film's_making": "The film is modelled by 8 cubic, periodic and stoichiometric cells of 174 atoms, with no surface and no hydrogen of their own. A learned potential cooled each from a melt, at 10 K/ps from 1,900 to 700 K, at no pressure. r²SCAN relaxed the cells to zero pressure, though a cube keeps a shear stress of about 1 GPa, and aged them: it put a vacancy (neutral, and +2) or a proton at each O, or a hydride beside each metal atom, relaxed, undid that and relaxed again, and kept any form that was over 0.04 eV lower with no O–O or metal–metal bond. A wider search can still find lower ones. A sputtered or ALD film isn't made so, and its structure may differ.", "known_errors": "At 34 sites r²SCAN's search was repeated with twice the effort and another seed. Of their 50 lowest barriers, 37 stayed within 0.05 eV. The rest moved by a median of 24%, and three several-fold, mostly as the defect began in another form. At the full cutoff and with opposite finite differences, 12 hops' r²SCAN prefactors moved by 0.08 of a decade (root mean square; 20%), but the harmonic approximation itself wasn't tested. Converged again in cells eight times as large, in r²SCAN at the lower cutoff, 61 barriers moved by 0.10 eV (root mean square; 12% of their mean), and most where the defect rearranges the film widely. Nine more had saddles whose filled level lay over r²SCAN's conduction edge or within 0.3 eV of it, and at least four of those ionised. Even with their electrons kept at the defect, the nine fell by 25% on average (17% in HSE06 at those structures), and two by over 75%. At the same structures, 31 r²SCAN barriers differed in VASP by 0.05 eV (root mean square; 6%). Against the RPA at the same structures, 36 barriers of defects with H were on average 12% lower in r²SCAN, and 7 to 8% in HSE06 and DD-PBE0, while HISS's scattered by 12%. For 24 of bare vacancies, the root mean square difference was 5% in HSE06 and DD-PBE0, 10% in r²SCAN and 14% in HISS.", "lab_check": "We found no measured barrier or rate that is known to be this defect's, so these values are unchecked. Models of films' anneals and transistors' drift that were built on like calculations have missed their tests against measurements.", "cell": {"atoms": "In24 Ga36 Zn12 O102", "side_Å": 12.95, "film's_density_g/cm³": 5.81}, "site": "cell 5, site 122 (InGa2), an O that was chosen at random, apart from its cell's others", "charges": [{"charge": "+1", "start": {"vacant_O_site_in_the_perfect_film": {"its_metals_(and_how_many_O_each_has)": "Ga at 1.86 Å (4 O), Ga at 1.87 Å (4 O), In at 2.30 Å (6 O)", "Bader_charge_e": -1.32, "electron's_potential_energy_over_the_mean_at_O_eV": -0.19}, "hydrogen_is": "H on metal", "hydrogen": [{"nearest_O_Å": 2.536, "its_metals": "Ga at 1.63 Å (4 O)", "Bader_charge_e": -0.46}]}, "search": "52 relaxations at neighbouring places, 21 NEBs and 33 saddles", "hops": [{"hop": "from H on metal to a hydroxyl", "saddles_on_the_way": 2, "H_moves_Å": [0.65], "film's_change": {"furthest_move": "O by 1.23 Å", "move_over_0.5_Å": "5 O, 2 Ga and 1 Zn", "bonds_broken": "3 In–O, 3 Ga–O and 1 Zn–O", "bonds_made": "2 In–O, 4 Ga–O and 1 Zn–O"}, "saddle": {"its_unstable_mode_moves_most": "H", "hydrogen": [{"nearest_O_Å": 1.386, "next_O_Å": 2.66, "between_those_O_Å": 3.04, "nearest_O's_metals": "In at 2.10 Å (5 O), In at 2.11 Å (5 O), In at 2.23 Å (5 O)", "its_metals": "Ga at 1.87 Å (3 O), Ga at 1.89 Å (3 O)", "Bader_charge_e": -0.05}], "atoms_within_3.5_Å_of_the_moving_H_xyz": "H 0.00 0.00 0.00; O -1.02 0.87 -0.36; Ga 1.44 -0.80 -0.88; Ga 0.82 -0.43 1.64; O 1.16 0.23 -2.38; O 2.28 1.39 -0.21; In -2.68 -0.40 -0.08; O 0.58 1.30 2.38; In -1.15 2.16 1.45; In -0.58 2.20 -1.93; O -0.24 -1.69 2.52; O -2.32 0.50 1.91; O 1.19 -2.67 -1.27; O 2.58 -0.84 1.75; O 0.03 3.37 0.11; Zn 1.77 2.81 0.89", "imaginary_wavenumber_cm⁻¹": 1138}, "end": {"hydrogen_is": "a hydroxyl", "hydrogen": [{"nearest_O_Å": 0.989, "next_O_Å": 2.51, "between_those_O_Å": 3.08, "nearest_O's_metals": "In at 2.14 Å (5 O), In at 2.18 Å (5 O), In at 2.35 Å (5 O)", "Bader_charge_e": 0.53}], "trapped_electrons": {"of_the_highest_filled_level": "Ga with 3 O has 14% (and gains 0.59 e), Ga with 3 O has 14% (and gains 0.61 e)", "closest_of_those_metals": "Ga–Ga at 2.47 Å, against 2.92 in the perfect film"}}, "end_over_the_start_eV": {"r²SCAN": 0.76, "HSE06": 0.66, "DD-PBE0": 0.69, "HISS": 0.81, "HSE06, relaxed": 0.65}, "barrier_eV": {"r²SCAN": 1.26, "HSE06": 1.24, "DD-PBE0": 1.29, "HISS": 1.48, "HSE06, relaxed": 1.24}, "barrier's_range_across_methods": {"eV": 0.24, "percent_of_their_mean": 19}, "zero-point_change_eV": -0.04, "rates": {"100 °C": {"prefactor_THz": 44.0, "log10_of_the_rate_per_second": {"r²SCAN": -3.4, "HSE06": -3.1, "DD-PBE0": -3.8, "HISS": -6.4, "HSE06, relaxed": -3.1}, "range_in_decades": 3.3, "H's_rate_over_D's": 2.7}, "250 °C": {"prefactor_THz": 21.0, "log10_of_the_rate_per_second": {"r²SCAN": 1.2, "HSE06": 1.4, "DD-PBE0": 0.9, "HISS": -0.9, "HSE06, relaxed": 1.4}, "range_in_decades": 2.3, "H's_rate_over_D's": 1.9}, "400 °C": {"prefactor_THz": 16.0, "log10_of_the_rate_per_second": {"r²SCAN": 3.8, "HSE06": 3.9, "DD-PBE0": 3.5, "HISS": 2.1, "HSE06, relaxed": 3.9}, "range_in_decades": 1.8, "H's_rate_over_D's": 1.6}}}, {"hop": "from H on metal to a hydroxyl", "saddles_on_the_way": 1, "H_moves_Å": [2.06], "film's_change": {"furthest_move": "O by 0.49 Å", "bonds_broken": "1 Ga–O", "bonds_made": "1 Ga–O"}, "saddle": {"its_unstable_mode_moves_most": "H", "hydrogen": [{"nearest_O_Å": 1.359, "next_O_Å": 2.73, "between_those_O_Å": 3.22, "nearest_O's_metals": "Zn at 1.89 Å (4 O), In at 2.14 Å (6 O), In at 2.23 Å (6 O)", "its_metals": "Ga at 1.70 Å (3 O)", "Bader_charge_e": 0.05}], "atoms_within_3.5_Å_of_the_moving_H_xyz": "H 0.00 0.00 0.00; O 1.06 0.86 0.03; Ga -0.05 -1.52 -0.75; Zn 0.64 2.20 1.29; O 0.28 -0.90 -2.56; In 2.64 -0.50 0.54; O 1.25 -1.57 1.92; In 1.43 1.12 -2.16; O 1.74 -2.16 -0.67; O -0.68 0.68 2.75; O -1.11 2.66 0.62; Ga -0.28 -1.15 2.79; O -0.34 2.20 -2.34; In -2.44 1.44 1.74; O -0.90 -3.21 -0.57; O -3.32 1.03 -0.15; In -2.31 1.93 -1.74", "imaginary_wavenumber_cm⁻¹": 1202}, "end": {"hydrogen_is": "a hydroxyl", "hydrogen": [{"nearest_O_Å": 0.995, "next_O_Å": 2.63, "between_those_O_Å": 2.82, "nearest_O's_metals": "Zn at 1.95 Å (4 O), In at 2.21 Å (6 O), In at 2.37 Å (6 O)", "Bader_charge_e": 0.5}], "trapped_electrons": {"of_the_highest_filled_level": "Ga with 3 O has 32% (and gains 0.99 e)"}}, "end_over_the_start_eV": {"r²SCAN": 0.87, "HSE06": 0.86, "DD-PBE0": 0.89, "HISS": 1.03, "HSE06, relaxed": 0.86}, "barrier_eV": {"r²SCAN": 1.26, "HSE06": 1.32, "DD-PBE0": 1.36, "HISS": 1.48, "HSE06, relaxed": 1.32}, "barrier's_range_across_methods": {"eV": 0.22, "percent_of_their_mean": 16}, "zero-point_change_eV": -0.04, "rates": {"100 °C": {"prefactor_THz": 180.0, "log10_of_the_rate_per_second": {"r²SCAN": -2.8, "HSE06": -3.6, "DD-PBE0": -4.1, "HISS": -5.7, "HSE06, relaxed": -3.6}, "range_in_decades": 2.9, "H's_rate_over_D's": 2.9}, "250 °C": {"prefactor_THz": 83.0, "log10_of_the_rate_per_second": {"r²SCAN": 1.8, "HSE06": 1.2, "DD-PBE0": 0.9, "HISS": -0.3, "HSE06, relaxed": 1.2}, "range_in_decades": 2.1, "H's_rate_over_D's": 1.9}, "400 °C": {"prefactor_THz": 63.0, "log10_of_the_rate_per_second": {"r²SCAN": 4.4, "HSE06": 3.9, "DD-PBE0": 3.6, "HISS": 2.7, "HSE06, relaxed": 3.9}, "range_in_decades": 1.6, "H's_rate_over_D's": 1.7}}}, {"hop": "from H on metal to a hydroxyl", "saddles_on_the_way": 1, "H_moves_Å": [1.67], "film's_change": {"furthest_move": "O by 0.49 Å", "bonds_broken": "1 Ga–O"}, "saddle": {"its_unstable_mode_moves_most": "H", "hydrogen": [{"nearest_O_Å": 1.336, "next_O_Å": 2.91, "between_those_O_Å": 3.1, "nearest_O's_metals": "Ga at 1.85 Å (4 O), Ga at 1.88 Å (4 O)", "its_metals": "Ga at 1.66 Å (3 O)", "Bader_charge_e": 0.04}], "atoms_within_3.5_Å_of_the_moving_H_xyz": "H 0.00 0.00 0.00; O 0.08 -1.33 -0.11; Ga 1.25 1.03 -0.38; Ga 0.18 -1.87 1.69; Ga -0.52 -1.84 -1.78; In -2.69 0.95 0.36; O -0.29 -0.50 2.85; O 2.88 -0.04 -0.39; O 1.48 1.41 -2.21; O -0.61 -0.57 -3.11; O -2.77 -0.93 1.38; O 2.43 0.43 2.19; Ga 0.92 0.82 3.11; O -3.07 -0.03 -1.46; O 2.16 2.63 0.21", "imaginary_wavenumber_cm⁻¹": 1167}, "end": {"hydrogen_is": "a hydroxyl", "hydrogen": [{"nearest_O_Å": 1.011, "next_O_Å": 2.87, "between_those_O_Å": 3.07, "nearest_O's_metals": "Ga at 1.90 Å (4 O), Ga at 1.97 Å (4 O)", "Bader_charge_e": 0.45}], "trapped_electrons": {"of_the_highest_filled_level": "Ga with 3 O has 29% (and gains 0.98 e)"}}, "end_over_the_start_eV": {"r²SCAN": 1.33, "HSE06": 1.31, "DD-PBE0": 1.33, "HISS": 1.44, "HSE06, relaxed": 1.31}, "barrier_eV": {"r²SCAN": 1.59, "HSE06": 1.64, "DD-PBE0": 1.66, "HISS": 1.76, "HSE06, relaxed": 1.64}, "barrier's_range_across_methods": {"eV": 0.17, "percent_of_their_mean": 10}, "zero-point_change_eV": -0.04, "rates": {"100 °C": {"prefactor_THz": 93.0, "log10_of_the_rate_per_second": {"r²SCAN": -7.6, "HSE06": -8.1, "DD-PBE0": -8.5, "HISS": -9.8, "HSE06, relaxed": -8.2}, "range_in_decades": 2.2, "H's_rate_over_D's": 2.6}, "250 °C": {"prefactor_THz": 48.0, "log10_of_the_rate_per_second": {"r²SCAN": -1.7, "HSE06": -2.1, "DD-PBE0": -2.4, "HISS": -3.3, "HSE06, relaxed": -2.1}, "range_in_decades": 1.6, "H's_rate_over_D's": 1.9}, "400 °C": {"prefactor_THz": 38.0, "log10_of_the_rate_per_second": {"r²SCAN": 1.6, "HSE06": 1.3, "DD-PBE0": 1.1, "HISS": 0.4, "HSE06, relaxed": 1.3}, "range_in_decades": 1.2, "H's_rate_over_D's": 1.6}}}]}], "note_on_the_runs": "A run of rough relaxations has up to four, with the time of all and the steps of the longest.", "run_times": ["rough r²SCAN relaxations of a search, in our DFT code, 18 runs (174 atoms): 493 to 3,184 s each on 4 vCPUs (AMD EPYC, Intel Xeon).", "rough r²SCAN bands, with their saddles and descents, in our DFT code, 21 runs (174 atoms): 273 to 7,602 s each on 4 vCPUs (AMD EPYC, Intel Xeon).", "r²SCAN saddle search and single point, in our DFT code, 3 runs (174 atoms): 252 to 534 s each on 8 vCPUs (AMD EPYC, Intel Xeon).", "single points in HSE06, DD-PBE0, HISS, with the search for lower states, in our DFT code, 6 runs (174 atoms): 41 to 71 s each on one H100.", "HSE06 saddle search and single point, in our DFT code, 3 runs (174 atoms): 34 to 42 s each on one H100.", "r²SCAN relaxation and single point, in our DFT code, 3 runs (174 atoms): 156 to 554 s each on 8 vCPUs (AMD EPYC, Intel Xeon).", "HSE06 relaxation and single point, in our DFT code, 3 runs (174 atoms): 25 to 36 s each on one H100.", "the whole cell's rough r²SCAN force constants, by finite differences, in our DFT code, 4 runs (174 atoms): 202 to 244 s each on one H100."]}